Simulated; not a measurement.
{"property": "segregation of a dopant, solute or vacancy to a planar fault", "host": "HfN", "host_structure": "rock-salt", "fault": "coherent twin boundary through the cations on (1 1 1)", "guest": "Cl on a site of N", "series": ["Guests on sites of N at the coherent twin boundary through the cations on (1 1 1) in rock-salt HfN"], "definition": "A segregation energy is that of the cell with the guest at a site, less that with it at the reference, 9.2 Å from the fault's middle. A negative one means that the fault binds the guest. The crystal is mirrored across the boundary.", "method": "r²SCAN, with plane waves and PAW, in a fixed periodic cell of 252 sites, in which the faults lie 18 Å apart and the guest 9.6 Å from its images. The learned potential PET-MAD, which knows no charge, relaxed 12 starts, with the guest or its neighbours pushed off each site. r²SCAN relaxed every atom, from each ideal site, keeping each start's symmetry. The plane waves faded out smoothly about a cutoff of 510 eV, with Gaussian smearing of 0.2 eV, and energies are taken to zero width. It was relaxed on 3×3×1 k-points, and its energy is on 8×8×2. The DFT code's search for lower electronic states ran on each final structure, on the coarser mesh, and included magnetic ones. PBEsol and RPBE repeated the main sites as single points on r²SCAN's structures, at 480 and 480 eV. The structures were scaled by 0.995 for PBEsol and 1.011 for RPBE, which brings the pure host to that functional's own volume. There is no spin–orbit coupling, and no vibration or temperature. Neighbours are listed out to 2.76 Å, or to 1.22 times the nearest one's distance if that is more.", "known_errors": "These segregation energies haven't been checked against measurements. Wider or longer cells, or denser k-meshes, moved the energies of ten substitutional solutes in nonmagnetic elemental metals by 0.005 eV (5%) on average, and at most by 0.02. Larger cells weren't tried in compounds. A search with three times the starts and no symmetry changed one of 13 cases drawn at random, none of them an interstitial, by over 0.01 eV. That was Ni in TiN, by 0.06, which can leave its site in several directions. A metal's expansion is an estimate, corrected by the finer mesh's stress and a guessed stiffness, and can differ by 0.05 Å from its relaxed structure's.", "doubts": ["Some of these results are doubtful; see the notes after them."], "segregation_energy_on_the_site_nearest_the_fault's_middle_eV": {"r2SCAN": -0.171, "PBEsol": -0.248, "RPBE": -0.178}, "agreement": "The methods agree on the sign. They span 0.077, or 39% of their mean size.", "sites": [{"height_ang": -1.39, "segregation_energy_eV": {"r2SCAN": -0.171, "PBEsol": -0.248, "RPBE": -0.178}, "r2SCAN": {"without_the_guest": {"neighbours_ang": "3 Hf at 2.235, 3 Hf at 2.313", "bader_charge_e": -1.96}, "neighbours_ang": "3 Hf at 2.476, 3 Hf at 2.495, 1 N at 2.804", "move_off_the_site_ang": 0.03, "bader_charge_e": -1.07, "segregation_on_the_coarser_mesh_eV": -0.24}}, {"height_ang": -3.94, "segregation_energy_eV": {"r2SCAN": 0.057, "PBEsol": 0.065, "RPBE": 0.041}, "r2SCAN": {"without_the_guest": {"neighbours_ang": "3 Hf at 2.255, 3 Hf at 2.279", "bader_charge_e": -2.02}, "neighbours_ang": "3 Hf at 2.523, 3 Hf at 2.530", "move_off_the_site_ang": 0.03, "segregation_on_the_coarser_mesh_eV": -0.037}}, {"height_ang": -6.58, "segregation_energy_eV": {"r2SCAN": 0.166}, "r2SCAN": {"without_the_guest": {"neighbours_ang": "6 Hf at 2.258", "bader_charge_e": -2.03}, "neighbours_ang": "6 Hf at 2.507", "move_off_the_site_ang": 0.01, "bader_charge_e": -1.04, "segregation_on_the_coarser_mesh_eV": 0.062}}, {"height_ang": -9.18, "role": "the reference", "stands_at_eV": 0.0, "r2SCAN": {"without_the_guest": {"neighbours_ang": "6 Hf at 2.265", "bader_charge_e": -2.02}, "neighbours_ang": "6 Hf at 2.522", "move_off_the_site_ang": 0.0, "bader_charge_e": -0.99}}], "change_in_the_fault's_energy_for_each_percent_of_those_sites_mJ_per_m2": {"about": "It's an estimate for dilute guests spread at random, with no segregation. One part sums the energies on the 4 atomic planes of N nearest the fault, and is uncertain by about 12.0, from the reference alone. The other is from the fault's own stress, as each per cent changes the lattice by +0.167%, taken as alike along all axes.", "r2SCAN": 6.1, "its_parts": {"from_the_sites": -4.1, "from_the_lattice": 10.3}}, "relaxation_volume_at_the_reference_from_the_cell's_pressure_r2SCAN_ang3": 11.6, "clean_fault_r2SCAN": {"energy_mJ_per_m2": -98.4, "expansion_along_the_normal_ang": 0.09, "volume_for_each_site_ang3": 11.64}, "perfect_crystal_r2SCAN": {"space_group": "Fm-3m (225)", "unstrained_cell_to_which_the_indices_refer": {"a_ang": 4.526, "b_ang": 4.526, "c_ang": 4.526, "alpha": 90.0, "beta": 90.0, "gamma": 90.0}, "bulk_modulus_at_fixed_shape_and_sites_GPa": 282}, "structures_r2SCAN": {"about": "The atoms are those nearest the guest, in Å from it, with z along the fault's normal.", "cell_ang": [[9.6, 0.0, 0.0], [-4.8, 8.314, 0.0], [0.0, 0.0, 36.737]], "at_a_height_of_-1.39_ang": ["Cl 0.000 0.000 0.000", "Hf 1.716 0.991 1.484", "Hf 0.000 -1.982 1.484", "Hf -1.716 0.991 1.484", "Hf 1.759 -1.016 -1.449", "Hf 0.000 2.031 -1.449", "Hf -1.759 -1.016 -1.449", "N 0.000 0.000 2.804", "N 1.595 2.759 -0.007", "N -1.592 -2.761 -0.007", "N 3.187 0.002 -0.007", "N 1.592 -2.761 -0.007", "N -3.187 0.002 -0.007", "N -1.595 2.759 -0.007", "N 1.602 0.925 -2.597", "N 0.000 -1.850 -2.597", "N -1.602 0.925 -2.597", "Hf 3.189 1.841 -1.295", "Hf 0.000 -3.682 -1.295", "Hf -3.189 1.841 -1.295", "Hf 0.000 0.000 -3.914", "Hf 3.198 -1.846 1.377", "Hf 0.000 3.693 1.377", "Hf -3.198 -1.846 1.377"], "at_the_reference": ["Cl 0.000 0.000 0.000", "Hf 1.775 1.025 1.469", "Hf 0.000 -2.050 1.469", "Hf 1.775 -1.025 -1.469", "Hf -1.775 1.025 1.469", "Hf 0.000 2.050 -1.469", "Hf -1.775 -1.025 -1.469", "N 1.586 2.747 0.000", "N -1.586 -2.747 0.000", "N 3.172 0.000 0.000", "N 1.586 -2.747 0.000", "N -3.172 0.000 0.000", "N -1.586 2.747 0.000", "N 1.592 0.919 -2.605", "N 1.592 -0.919 2.605", "N 0.000 -1.838 -2.605", "N 0.000 1.838 2.605", "N -1.592 0.919 -2.605", "N -1.592 -0.919 2.605", "Hf 3.200 1.848 -1.319", "Hf 0.000 -3.696 -1.319", "Hf -3.200 1.848 -1.319", "Hf 3.200 -1.848 1.319", "Hf 0.000 3.696 1.319", "Hf -3.200 -1.848 1.319", "Hf 0.000 0.000 3.928", "Hf 0.000 0.000 -3.928"]}, "notes_on_the_results": {"doubts": ["The two farthest sites differ by 0.166 eV, or 97% of the largest energy near the fault, so the reference is that uncertain."]}, "run_times": ["r²SCAN relaxation of the perfect crystal, in the DFT code (2 atoms): 21 s on 8 vCPUs (AMD EPYC).", "a search of a boundary's structures on the learned potential PET-MAD (28 atoms): 53 s on 16 vCPUs (AMD EPYC).", "r²SCAN relaxation of a fault, with single points of it and of the perfect crystal, in the DFT code (28 atoms): 845 s on 16 vCPUs (AMD EPYC).", "a search of a guest's sites and forms on the learned potential PET-MAD (252 atoms): 147 s on 16 vCPUs (AMD EPYC).", "r²SCAN runs of the wide cell without a guest, in the DFT code, 2 runs (252 atoms): 179 to 1,404 s each on 16 vCPUs (AMD EPYC).", "r²SCAN relaxation and single point of a guest at one site, in the DFT code, 3 runs (252 atoms): 3,314 to 4,065 s each on 32 vCPUs (AMD EPYC, Intel Xeon).", "r²SCAN relaxation and single point of a guest at one site, in the DFT code (252 atoms): 140 s on one H100.", "PBEsol search for the perfect crystal's volume, in the DFT code (2 atoms): 9 s on 8 vCPUs (AMD EPYC).", "PBEsol single points on r²SCAN's structures, in the DFT code (252 atoms): 1,435 s on 16 vCPUs (AMD EPYC).", "PBEsol single points on r²SCAN's structures, in the DFT code, 2 runs (252 atoms): 72 to 73 s each on one H100.", "RPBE search for the perfect crystal's volume, in the DFT code (2 atoms): 13 s on 8 vCPUs (AMD EPYC).", "RPBE single points on r²SCAN's structures, in the DFT code (252 atoms): 4,260 s on 16 vCPUs (Intel Xeon).", "RPBE single points on r²SCAN's structures, in the DFT code, 2 runs (252 atoms): 73 to 76 s each on one H100."]}